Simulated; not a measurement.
{"series": "Thermal ALD on CoSi(100) with SiH3N(CH3)2", "what_changes": "the metal's precursor", "about": "These values are gathered from the members' own records, and the series may have further members that aren't given here. A pair of members is compared in the methods that have both. The methods disagree on it if two put it in opposite orders, each by more than any stated margin, and it's otherwise too close to tell if one is within that margin. Signs are counted likewise. A percentage is null where the mean size is within the margin. Agreement between methods doesn't show that they're right.", "quantities": [{"quantity": "the lowest temperature at which the precursor by itself goes on depositing its metal, or a carbide, nitride, oxide or phosphide of it, in K", "methods_and_checks": ["Our own mean-field simulations of thermal ALD on one face of the film, every 25 °C from 50 to 650 °C, with rate constants from plane-wave DFT: rev-vdW-DF2's structures and vibrations, and each functional's single points. Doses are 10 Pa of the precursor for 2 s and 100 Pa of each co-reactant for 10 s. optB88-vdW is close kin to rev-vdW-DF2, and RPBE has no dispersion, which can give a molecule a false barrier to landing. The model has only the film's own surface and buries free carbon only where a quantity says so, so it can miss the decomposition that ends a real window. It assumes that by-products never return, so that an uphill cycle can run, that a dose of Si or B limits itself, and that just one layer of a compound film can react in a cycle, and mixes freely. It also assumes that H and a co-reactant's own species don't crowd the precursor's, though in DFT's layers they do. Many windows rest on that, so a note gives rev-vdW-DF2's value with shared crowding where it differs. Each cycle has its own list of steps, whose choice can change a carbon-bearing precursor's growth hundreds of times, and decide whether there is any. A full layer can jam, since a step's products need their whole size in it, which can give a false lack of growth. Growth can be very sensitive to those sizes: making one residue 7% smaller cut one cycle's a hundredfold, and giving fragments that differ only in H their own sizes, in place of one, moved some onsets by over 200 K, in several functionals alike. Growth counts as the film's where it's near its composition, the precursor doesn't go on depositing with its residues, and no one foreign solid stays favoured, with over one atom a nm² of its foreign elements on the face, through all the doses (in unlimited growth, the precursor's) of the last cycle, or of most of the last ones where they swing. One usually is after some dose, so a real film may be impure. Growth doesn't count as self-limited where a longer dose of the precursor, or of a co-reactant with Al or Zn, was found to raise the deposit steeply, to several layers. All four functionals put every checked deposition from a halide, a carbonyl or RuO4 too far uphill, by about half of its enthalpy's mean size, so a lack of growth, or etching, may be false even where they agree. This model missed our pass mark against published processes (70% of each outcome right, and temperatures within 50 K, better than guessing their median and 75% in order). So did an earlier version, whose cases guided its changes. It ran at its own doses, on flat faces, and is fitted to no case, but wasn't built blind to any. Growth counted, self-limited or not, at any temperature that the paper tried, unless one foreign solid stayed favoured. The figures are rev-vdW-DF2's. Its new cases are too few for a pass. Of 6 processes that grew the metal, it grew it in 3, but all of those are just old cases with one more dose. In 6 that grew an oxide or a nitride, it grew no metal, but nothing else either. For 7 precursors, its temperatures of decomposition were a mean 219 K from the published ones (42% of the absolute temperature; +162 K with its sign), or 120 K (23%; +40 K) if their carbon can become graphite, against 85 K for guessing their median. Many of the published ones are only upper bounds, and one is disputed. On the old cases, which are no test of the changes, it grew the metal in 19 of the 24 that did (RPBE in 4, and rev-vdW-DF2 in 2 if every adsorbate crowds every other), and wrongly in 3 of the 11 that didn't. It was off by 78 K (16%; +58 K) in 18 lowest reported temperatures of growth, against 47 K for guessing, and by 267 K (50%; +255 K) in 8 of decomposition, or 126 K (24%; +37 K) with graphite, against 86 K. Temperatures outside 50 to 650 °C count as those ends, and without graphite 9 of the 15 precursors didn't decompose below 650 °C. Most of the processes that grew the metal burn the ligands of Ru, Rh or Ir, and none confirms the model's growth from a chloride, or of a silicide or an aluminide. The model also missed our pass mark on published processes for Co, Cu, Ni, Pt, W and four nitrides, with no silicide or aluminide among them. They were listed beforehand, but the model was then changed after runs on closely related cycles, and a few weren't calculated. In rev-vdW-DF2 it grew the metal in 13 of 15 that did (7 if every adsorbate crowds every other, and 4 in RPBE), though two of those were only a Cu precursor's own decomposition. The count stayed at 13 until more of nitrogen's steps were added, which made it 14, but that came after these results had been seen, so the gain is no test. It grew the metal in just 2 of 12 more that had been set aside as poorer tests. It grew a conducting nitride in 2 of 10 that did, and only from 450 °C. Of 28 that gave an oxide, another nitride or nothing, it wrongly grew the conductor in 11 (4 with that crowding), and nothing in 14. With O₂ or O₃ as the only co-reactant, all 12 processes of Co, Cu, Ni and W really gave oxides, but it gave the metal in 7. It was off by a mean 122 K (23% of the absolute temperature; +89 K with its sign) in 11 lowest reported temperatures of growth, most of all on the nitrides, against 79 K for guessing their median. In 11 temperatures of decomposition, many only bounds and none on Cu or Ni, it was off by 264 K (51%; +264 K), or 135 K (26%; +84 K) with graphite, against 66 K. Those figures count as 650 °C the 2 that didn't grow below that, and the 7 that didn't decompose (1 with graphite)."], "members": [{"member": "Co(CH2CHCH2)(CO)3", "note": "Any metal from the precursor by itself grows at this compound face's rates, though it would soon cover the face, so such growth may be false. At 250 °C in rev-vdW-DF2 the deposit rises in step with the precursor's dose, though the precursor alone deposits almost nothing. That run has only the shared steps, and may crowd the precursor's own O, N or Si differently, so either result may be false. The precursor's carbon has no sink in the model's main runs, so any that stays shuts the face, and limits the growth by assumption. A lack of deposition by the precursor alone, or a window's upper end, is therefore no sign that it's stable. In the other limit, if its carbon can also become graphite with no barrier, which may be too easy, the precursor alone first goes on depositing at 200 °C in rev-vdW-DF2. Only bare C atoms and chains become graphite, so any other fragments can jam the face, and delay that by over 100 K.", "rev-vdW-DF2": 548.0, "optB88-vdW": 473.0, "RPBE": 548.0}, {"member": "Co(CO)3(NO)", "note": "Any metal from the precursor by itself grows at this compound face's rates, though it would soon cover the face, so such growth may be false. The precursor's carbon has no sink in the model's main runs, so any that stays shuts the face, and limits the growth by assumption. A lack of deposition by the precursor alone, or a window's upper end, is therefore no sign that it's stable. In the other limit, if its carbon can also become graphite with no barrier, which may be too easy, the precursor alone first goes on depositing at 200 °C in rev-vdW-DF2. Only bare C atoms and chains become graphite, so any other fragments can jam the face, and delay that by over 100 K. Near or below the simulated amounts of O*, DFT's layers rebuild the face or react, so their saturation is unsure, and a real face may go on reacting.", "rev-vdW-DF2": 473.0, "RPBE": 598.0}, {"member": "Co(Me-amd)2", "note": "Perhaps lower in rev-vdW-DF2, optB88-vdW and RPBE. With shared crowding, 348 K. Any metal from the precursor by itself grows at this compound face's rates, though it would soon cover the face, so such growth may be false. As the precursor lands, a ligand already lets go of much of its hold on the metal, so its binding includes that, and its first barriers aren't those of the whole molecule. Whether a search finds such a form is partly chance, and can make similar precursors' binding differ by over 2 eV. The precursor's carbon has no sink in the model's main runs, so any that stays shuts the face, and limits the growth by assumption. A lack of deposition by the precursor alone, or a window's upper end, is therefore no sign that it's stable. In the other limit, if its carbon can also become graphite with no barrier, which may be too easy, the precursor alone first goes on depositing at 50 °C in rev-vdW-DF2. Only bare C atoms and chains become graphite, so any other fragments can jam the face, and delay that by over 100 K. Each functional takes free Co(Me-amd)2 at its own lowest spin, with 1 unpaired electron in rev-vdW-DF2, but 3 in r²SCAN+rVV10. On the face they all began from rev-vdW-DF2's spin, so one that favours another may bind it too weakly, by up to several tenths of an eV.", "rev-vdW-DF2": 323.0, "optB88-vdW": 323.0, "RPBE": 323.0}, {"member": "Co(acac)2", "note": "No temperature can be given in r²SCAN+rVV10, optB88-vdW and RPBE. With shared crowding, 648 K. Any metal from the precursor by itself grows at this compound face's rates, though it would soon cover the face, so such growth may be false. The precursor's carbon has no sink in the model's main runs, so any that stays shuts the face, and limits the growth by assumption. A lack of deposition by the precursor alone, or a window's upper end, is therefore no sign that it's stable. In the other limit, if its carbon can also become graphite with no barrier, which may be too easy, the precursor alone still stops up to 650 °C in rev-vdW-DF2. Other residues, or fragments that don't reach bare C, can still shut the face, so that is no sign of stability either. Each functional takes free Co(acac)2 at its own lowest spin, with 1 unpaired electron in rev-vdW-DF2, but 3 in r²SCAN+rVV10. On the face they all began from rev-vdW-DF2's spin, so one that favours another may bind it too weakly, by up to several tenths of an eV.", "rev-vdW-DF2": 773.0}, {"member": "Co(acac)3", "note": "No temperature can be given in rev-vdW-DF2, r²SCAN+rVV10, optB88-vdW and RPBE. The precursor's carbon has no sink in the model's main runs, so any that stays shuts the face, and limits the growth by assumption. A lack of deposition by the precursor alone, or a window's upper end, is therefore no sign that it's stable. In the other limit, if its carbon can also become graphite with no barrier, which may be too easy, the precursor alone first goes on depositing at 325 °C in rev-vdW-DF2. Only bare C atoms and chains become graphite, so any other fragments can jam the face, and delay that by over 100 K."}, {"member": "Co(iPr-amd)2", "note": "No temperature can be given in r²SCAN+rVV10 and RPBE. Any metal from the precursor by itself grows at this compound face's rates, though it would soon cover the face, so such growth may be false. As the precursor lands, a ligand already lets go of much of its hold on the metal, so its binding includes that, and its first barriers aren't those of the whole molecule. Whether a search finds such a form is partly chance, and can make similar precursors' binding differ by over 2 eV. The precursor's carbon has no sink in the model's main runs, so any that stays shuts the face, and limits the growth by assumption. A lack of deposition by the precursor alone, or a window's upper end, is therefore no sign that it's stable. In the other limit, if its carbon can also become graphite with no barrier, which may be too easy, the precursor alone first goes on depositing at 100 °C in rev-vdW-DF2. Only bare C atoms and chains become graphite, so any other fragments can jam the face, and delay that by over 100 K. Each functional takes free Co(iPr-amd)2 at its own lowest spin, with 1 unpaired electron in rev-vdW-DF2, but 3 in r²SCAN+rVV10 and 3 in RPBE. On the face they all began from rev-vdW-DF2's spin, so one that favours another may bind it too weakly, by up to several tenths of an eV.", "rev-vdW-DF2": 373.0, "optB88-vdW": 598.0}, {"member": "Co(iPr-dad)2", "note": "No temperature can be given in rev-vdW-DF2, r²SCAN+rVV10, optB88-vdW and RPBE. With shared crowding, 898 K. At 525 to 550 °C in optB88-vdW the deposit rises in step with the precursor's dose, though the precursor alone deposits almost nothing. That run has only the shared steps, and may crowd the precursor's own O, N or Si differently, so either result may be false. The precursor's carbon has no sink in the model's main runs, so any that stays shuts the face, and limits the growth by assumption. A lack of deposition by the precursor alone, or a window's upper end, is therefore no sign that it's stable. In the other limit, if its carbon can also become graphite with no barrier, which may be too easy, the precursor alone first goes on depositing at 275 °C in rev-vdW-DF2. Only bare C atoms and chains become graphite, so any other fragments can jam the face, and delay that by over 100 K."}, {"member": "Co(tmeda)Cl2", "note": "No temperature can be given in r²SCAN+rVV10 and RPBE. Any metal from the precursor by itself grows at this compound face's rates, though it would soon cover the face, so such growth may be false. As the precursor lands, a ligand already lets go of much of its hold on the metal, so its binding includes that, and its first barriers aren't those of the whole molecule. Whether a search finds such a form is partly chance, and can make similar precursors' binding differ by over 2 eV. The precursor's carbon has no sink in the model's main runs, so any that stays shuts the face, and limits the growth by assumption. A lack of deposition by the precursor alone, or a window's upper end, is therefore no sign that it's stable. In the other limit, if its carbon can also become graphite with no barrier, which may be too easy, the precursor alone first goes on depositing at 525 °C in rev-vdW-DF2. Only bare C atoms and chains become graphite, so any other fragments can jam the face, and delay that by over 100 K.", "rev-vdW-DF2": 798.0, "optB88-vdW": 823.0}, {"member": "Co2(CO)8", "note": "Perhaps lower in RPBE. Any metal from the precursor by itself grows at this compound face's rates, though it would soon cover the face, so such growth may be false. The precursor's carbon has no sink in the model's main runs, so any that stays shuts the face, and limits the growth by assumption. A lack of deposition by the precursor alone, or a window's upper end, is therefore no sign that it's stable. In the other limit, if its carbon can also become graphite with no barrier, which may be too easy, the precursor alone first goes on depositing at 125 °C in rev-vdW-DF2. Only bare C atoms and chains become graphite, so any other fragments can jam the face, and delay that by over 100 K.", "rev-vdW-DF2": 398.0, "optB88-vdW": 398.0, "RPBE": 323.0}, {"member": "CoCl2", "note": "None up to 923 K in r²SCAN+rVV10 and RPBE. For this halide the functionals may err downhill. rev-vdW-DF2's enthalpy of 1/2 [CoCl2]2(g) → Co(s) + Cl2(g) at 25 °C is 0.99 eV, 40% under ωB97M-V's 1.66 (which uses the metal's measured sublimation), and optB88-vdW's is near it. So their growth, above all by the precursor alone, may be false or begin too cold. Any metal from the precursor by itself grows at this compound face's rates, though it would soon cover the face, so such growth may be false. In rev-vdW-DF2 CoCl2's dose is over 10,000 times its vapour pressure at 50 to 225 °C, so it would probably just condense there. The model doesn't let it, so any growth there may be false.", "optB88-vdW": 648.0}, {"member": "CoCp(CO)2", "note": "No temperature can be given in r²SCAN+rVV10 and RPBE. With shared crowding, 748 K. Any metal from the precursor by itself grows at this compound face's rates, though it would soon cover the face, so such growth may be false. The precursor's carbon has no sink in the model's main runs, so any that stays shuts the face, and limits the growth by assumption. A lack of deposition by the precursor alone, or a window's upper end, is therefore no sign that it's stable. In the other limit, if its carbon can also become graphite with no barrier, which may be too easy, the precursor alone first goes on depositing at 425 °C in rev-vdW-DF2. Only bare C atoms and chains become graphite, so any other fragments can jam the face, and delay that by over 100 K.", "rev-vdW-DF2": 848.0, "optB88-vdW": 748.0}, {"member": "CoCp2", "note": "No temperature can be given in rev-vdW-DF2, r²SCAN+rVV10 and RPBE. With shared crowding, 723 K. Any metal from the precursor by itself grows at this compound face's rates, though it would soon cover the face, so such growth may be false. The precursor's carbon has no sink in the model's main runs, so any that stays shuts the face, and limits the growth by assumption. A lack of deposition by the precursor alone, or a window's upper end, is therefore no sign that it's stable. In the other limit, if its carbon can also become graphite with no barrier, which may be too easy, the precursor alone first goes on depositing at 400 °C in rev-vdW-DF2. Only bare C atoms and chains become graphite, so any other fragments can jam the face, and delay that by over 100 K.", "optB88-vdW": 798.0}, {"member": "CoH(PF3)4", "note": "None up to 923 K in RPBE. With shared crowding, 873 K. Any metal from the precursor by itself grows at this compound face's rates, though it would soon cover the face, so such growth may be false.", "rev-vdW-DF2": 823.0, "optB88-vdW": 748.0}]}, {"quantity": "the lowest temperature at which one dose of the precursor by itself leaves a C atom a nm² in broken ligands, in K", "methods_and_checks": ["Our own mean-field simulations of thermal ALD on one face of the film, every 25 °C from 50 to 650 °C, with rate constants from plane-wave DFT: rev-vdW-DF2's structures and vibrations, and each functional's single points. Doses are 10 Pa of the precursor for 2 s and 100 Pa of each co-reactant for 10 s. optB88-vdW is close kin to rev-vdW-DF2, and RPBE has no dispersion, which can give a molecule a false barrier to landing. The model has only the film's own surface and buries free carbon only where a quantity says so, so it can miss the decomposition that ends a real window. It assumes that by-products never return, so that an uphill cycle can run, that a dose of Si or B limits itself, and that just one layer of a compound film can react in a cycle, and mixes freely. It also assumes that H and a co-reactant's own species don't crowd the precursor's, though in DFT's layers they do. Many windows rest on that, so a note gives rev-vdW-DF2's value with shared crowding where it differs. Each cycle has its own list of steps, whose choice can change a carbon-bearing precursor's growth hundreds of times, and decide whether there is any. A full layer can jam, since a step's products need their whole size in it, which can give a false lack of growth. Growth can be very sensitive to those sizes: making one residue 7% smaller cut one cycle's a hundredfold, and giving fragments that differ only in H their own sizes, in place of one, moved some onsets by over 200 K, in several functionals alike. Growth counts as the film's where it's near its composition, the precursor doesn't go on depositing with its residues, and no one foreign solid stays favoured, with over one atom a nm² of its foreign elements on the face, through all the doses (in unlimited growth, the precursor's) of the last cycle, or of most of the last ones where they swing. One usually is after some dose, so a real film may be impure. Growth doesn't count as self-limited where a longer dose of the precursor, or of a co-reactant with Al or Zn, was found to raise the deposit steeply, to several layers. All four functionals put every checked deposition from a halide, a carbonyl or RuO4 too far uphill, by about half of its enthalpy's mean size, so a lack of growth, or etching, may be false even where they agree. This model missed our pass mark against published processes (70% of each outcome right, and temperatures within 50 K, better than guessing their median and 75% in order). So did an earlier version, whose cases guided its changes. It ran at its own doses, on flat faces, and is fitted to no case, but wasn't built blind to any. Growth counted, self-limited or not, at any temperature that the paper tried, unless one foreign solid stayed favoured. The figures are rev-vdW-DF2's. Its new cases are too few for a pass. Of 6 processes that grew the metal, it grew it in 3, but all of those are just old cases with one more dose. In 6 that grew an oxide or a nitride, it grew no metal, but nothing else either. For 7 precursors, its temperatures of decomposition were a mean 219 K from the published ones (42% of the absolute temperature; +162 K with its sign), or 120 K (23%; +40 K) if their carbon can become graphite, against 85 K for guessing their median. Many of the published ones are only upper bounds, and one is disputed. On the old cases, which are no test of the changes, it grew the metal in 19 of the 24 that did (RPBE in 4, and rev-vdW-DF2 in 2 if every adsorbate crowds every other), and wrongly in 3 of the 11 that didn't. It was off by 78 K (16%; +58 K) in 18 lowest reported temperatures of growth, against 47 K for guessing, and by 267 K (50%; +255 K) in 8 of decomposition, or 126 K (24%; +37 K) with graphite, against 86 K. Temperatures outside 50 to 650 °C count as those ends, and without graphite 9 of the 15 precursors didn't decompose below 650 °C. Most of the processes that grew the metal burn the ligands of Ru, Rh or Ir, and none confirms the model's growth from a chloride, or of a silicide or an aluminide. The model also missed our pass mark on published processes for Co, Cu, Ni, Pt, W and four nitrides, with no silicide or aluminide among them. They were listed beforehand, but the model was then changed after runs on closely related cycles, and a few weren't calculated. In rev-vdW-DF2 it grew the metal in 13 of 15 that did (7 if every adsorbate crowds every other, and 4 in RPBE), though two of those were only a Cu precursor's own decomposition. The count stayed at 13 until more of nitrogen's steps were added, which made it 14, but that came after these results had been seen, so the gain is no test. It grew the metal in just 2 of 12 more that had been set aside as poorer tests. It grew a conducting nitride in 2 of 10 that did, and only from 450 °C. Of 28 that gave an oxide, another nitride or nothing, it wrongly grew the conductor in 11 (4 with that crowding), and nothing in 14. With O₂ or O₃ as the only co-reactant, all 12 processes of Co, Cu, Ni and W really gave oxides, but it gave the metal in 7. It was off by a mean 122 K (23% of the absolute temperature; +89 K with its sign) in 11 lowest reported temperatures of growth, most of all on the nitrides, against 79 K for guessing their median. In 11 temperatures of decomposition, many only bounds and none on Cu or Ni, it was off by 264 K (51%; +264 K), or 135 K (26%; +84 K) with graphite, against 66 K. Those figures count as 650 °C the 2 that didn't grow below that, and the 7 that didn't decompose (1 with graphite)."], "members": [{"member": "Co(CH2CHCH2)(CO)3", "note": "Any metal from the precursor by itself grows at this compound face's rates, though it would soon cover the face, so such growth may be false. At 250 °C in rev-vdW-DF2 the deposit rises in step with the precursor's dose, though the precursor alone deposits almost nothing. That run has only the shared steps, and may crowd the precursor's own O, N or Si differently, so either result may be false. The precursor's carbon has no sink in the model's main runs, so any that stays shuts the face, and limits the growth by assumption. A lack of deposition by the precursor alone, or a window's upper end, is therefore no sign that it's stable. In the other limit, if its carbon can also become graphite with no barrier, which may be too easy, the precursor alone first goes on depositing at 200 °C in rev-vdW-DF2. Only bare C atoms and chains become graphite, so any other fragments can jam the face, and delay that by over 100 K.", "rev-vdW-DF2": 398.0, "r²SCAN+rVV10": 423.0, "optB88-vdW": 398.0, "RPBE": 398.0}, {"member": "Co(CO)3(NO)", "note": "None up to 923 K in rev-vdW-DF2, r²SCAN+rVV10, optB88-vdW and RPBE. Any metal from the precursor by itself grows at this compound face's rates, though it would soon cover the face, so such growth may be false. The precursor's carbon has no sink in the model's main runs, so any that stays shuts the face, and limits the growth by assumption. A lack of deposition by the precursor alone, or a window's upper end, is therefore no sign that it's stable. In the other limit, if its carbon can also become graphite with no barrier, which may be too easy, the precursor alone first goes on depositing at 200 °C in rev-vdW-DF2. Only bare C atoms and chains become graphite, so any other fragments can jam the face, and delay that by over 100 K. Near or below the simulated amounts of O*, DFT's layers rebuild the face or react, so their saturation is unsure, and a real face may go on reacting."}, {"member": "Co(Me-amd)2", "note": "Perhaps lower in rev-vdW-DF2, r²SCAN+rVV10 and optB88-vdW. Any metal from the precursor by itself grows at this compound face's rates, though it would soon cover the face, so such growth may be false. As the precursor lands, a ligand already lets go of much of its hold on the metal, so its binding includes that, and its first barriers aren't those of the whole molecule. Whether a search finds such a form is partly chance, and can make similar precursors' binding differ by over 2 eV. The precursor's carbon has no sink in the model's main runs, so any that stays shuts the face, and limits the growth by assumption. A lack of deposition by the precursor alone, or a window's upper end, is therefore no sign that it's stable. In the other limit, if its carbon can also become graphite with no barrier, which may be too easy, the precursor alone first goes on depositing at 50 °C in rev-vdW-DF2. Only bare C atoms and chains become graphite, so any other fragments can jam the face, and delay that by over 100 K. Each functional takes free Co(Me-amd)2 at its own lowest spin, with 1 unpaired electron in rev-vdW-DF2, but 3 in r²SCAN+rVV10. On the face they all began from rev-vdW-DF2's spin, so one that favours another may bind it too weakly, by up to several tenths of an eV.", "rev-vdW-DF2": 323.0, "r²SCAN+rVV10": 323.0, "optB88-vdW": 323.0, "RPBE": 348.0}, {"member": "Co(acac)2", "note": "None up to 923 K in RPBE. Perhaps lower in rev-vdW-DF2, r²SCAN+rVV10 and optB88-vdW. Any metal from the precursor by itself grows at this compound face's rates, though it would soon cover the face, so such growth may be false. The precursor's carbon has no sink in the model's main runs, so any that stays shuts the face, and limits the growth by assumption. A lack of deposition by the precursor alone, or a window's upper end, is therefore no sign that it's stable. In the other limit, if its carbon can also become graphite with no barrier, which may be too easy, the precursor alone still stops up to 650 °C in rev-vdW-DF2. Other residues, or fragments that don't reach bare C, can still shut the face, so that is no sign of stability either. Each functional takes free Co(acac)2 at its own lowest spin, with 1 unpaired electron in rev-vdW-DF2, but 3 in r²SCAN+rVV10. On the face they all began from rev-vdW-DF2's spin, so one that favours another may bind it too weakly, by up to several tenths of an eV.", "rev-vdW-DF2": 323.0, "r²SCAN+rVV10": 323.0, "optB88-vdW": 323.0}, {"member": "Co(acac)3", "note": "None up to 923 K in RPBE. Perhaps lower in rev-vdW-DF2, r²SCAN+rVV10 and optB88-vdW. The precursor's carbon has no sink in the model's main runs, so any that stays shuts the face, and limits the growth by assumption. A lack of deposition by the precursor alone, or a window's upper end, is therefore no sign that it's stable. In the other limit, if its carbon can also become graphite with no barrier, which may be too easy, the precursor alone first goes on depositing at 325 °C in rev-vdW-DF2. Only bare C atoms and chains become graphite, so any other fragments can jam the face, and delay that by over 100 K.", "rev-vdW-DF2": 323.0, "r²SCAN+rVV10": 323.0, "optB88-vdW": 323.0}, {"member": "Co(iPr-amd)2", "note": "None up to 923 K in RPBE. Perhaps lower in rev-vdW-DF2, r²SCAN+rVV10 and optB88-vdW. Any metal from the precursor by itself grows at this compound face's rates, though it would soon cover the face, so such growth may be false. As the precursor lands, a ligand already lets go of much of its hold on the metal, so its binding includes that, and its first barriers aren't those of the whole molecule. Whether a search finds such a form is partly chance, and can make similar precursors' binding differ by over 2 eV. The precursor's carbon has no sink in the model's main runs, so any that stays shuts the face, and limits the growth by assumption. A lack of deposition by the precursor alone, or a window's upper end, is therefore no sign that it's stable. In the other limit, if its carbon can also become graphite with no barrier, which may be too easy, the precursor alone first goes on depositing at 100 °C in rev-vdW-DF2. Only bare C atoms and chains become graphite, so any other fragments can jam the face, and delay that by over 100 K. Each functional takes free Co(iPr-amd)2 at its own lowest spin, with 1 unpaired electron in rev-vdW-DF2, but 3 in r²SCAN+rVV10 and 3 in RPBE. On the face they all began from rev-vdW-DF2's spin, so one that favours another may bind it too weakly, by up to several tenths of an eV.", "rev-vdW-DF2": 323.0, "r²SCAN+rVV10": 323.0, "optB88-vdW": 323.0}, {"member": "Co(iPr-dad)2", "note": "None up to 923 K in RPBE. Perhaps lower in rev-vdW-DF2, r²SCAN+rVV10 and optB88-vdW. At 525 to 550 °C in optB88-vdW the deposit rises in step with the precursor's dose, though the precursor alone deposits almost nothing. That run has only the shared steps, and may crowd the precursor's own O, N or Si differently, so either result may be false. The precursor's carbon has no sink in the model's main runs, so any that stays shuts the face, and limits the growth by assumption. A lack of deposition by the precursor alone, or a window's upper end, is therefore no sign that it's stable. In the other limit, if its carbon can also become graphite with no barrier, which may be too easy, the precursor alone first goes on depositing at 275 °C in rev-vdW-DF2. Only bare C atoms and chains become graphite, so any other fragments can jam the face, and delay that by over 100 K.", "rev-vdW-DF2": 323.0, "r²SCAN+rVV10": 323.0, "optB88-vdW": 323.0}, {"member": "Co(tmeda)Cl2", "note": "None up to 923 K in RPBE. Any metal from the precursor by itself grows at this compound face's rates, though it would soon cover the face, so such growth may be false. As the precursor lands, a ligand already lets go of much of its hold on the metal, so its binding includes that, and its first barriers aren't those of the whole molecule. Whether a search finds such a form is partly chance, and can make similar precursors' binding differ by over 2 eV. The precursor's carbon has no sink in the model's main runs, so any that stays shuts the face, and limits the growth by assumption. A lack of deposition by the precursor alone, or a window's upper end, is therefore no sign that it's stable. In the other limit, if its carbon can also become graphite with no barrier, which may be too easy, the precursor alone first goes on depositing at 525 °C in rev-vdW-DF2. Only bare C atoms and chains become graphite, so any other fragments can jam the face, and delay that by over 100 K.", "rev-vdW-DF2": 423.0, "optB88-vdW": 473.0}, {"member": "Co2(CO)8", "note": "None up to 923 K in rev-vdW-DF2, r²SCAN+rVV10, optB88-vdW and RPBE. Any metal from the precursor by itself grows at this compound face's rates, though it would soon cover the face, so such growth may be false. The precursor's carbon has no sink in the model's main runs, so any that stays shuts the face, and limits the growth by assumption. A lack of deposition by the precursor alone, or a window's upper end, is therefore no sign that it's stable. In the other limit, if its carbon can also become graphite with no barrier, which may be too easy, the precursor alone first goes on depositing at 125 °C in rev-vdW-DF2. Only bare C atoms and chains become graphite, so any other fragments can jam the face, and delay that by over 100 K."}, {"member": "CoCp(CO)2", "note": "Perhaps lower in rev-vdW-DF2, r²SCAN+rVV10, optB88-vdW and RPBE. Any metal from the precursor by itself grows at this compound face's rates, though it would soon cover the face, so such growth may be false. The precursor's carbon has no sink in the model's main runs, so any that stays shuts the face, and limits the growth by assumption. A lack of deposition by the precursor alone, or a window's upper end, is therefore no sign that it's stable. In the other limit, if its carbon can also become graphite with no barrier, which may be too easy, the precursor alone first goes on depositing at 425 °C in rev-vdW-DF2. Only bare C atoms and chains become graphite, so any other fragments can jam the face, and delay that by over 100 K.", "rev-vdW-DF2": 323.0, "r²SCAN+rVV10": 323.0, "optB88-vdW": 323.0, "RPBE": 323.0}, {"member": "CoCp2", "note": "Perhaps lower in rev-vdW-DF2, r²SCAN+rVV10 and optB88-vdW. Any metal from the precursor by itself grows at this compound face's rates, though it would soon cover the face, so such growth may be false. The precursor's carbon has no sink in the model's main runs, so any that stays shuts the face, and limits the growth by assumption. A lack of deposition by the precursor alone, or a window's upper end, is therefore no sign that it's stable. In the other limit, if its carbon can also become graphite with no barrier, which may be too easy, the precursor alone first goes on depositing at 400 °C in rev-vdW-DF2. Only bare C atoms and chains become graphite, so any other fragments can jam the face, and delay that by over 100 K.", "rev-vdW-DF2": 323.0, "r²SCAN+rVV10": 323.0, "optB88-vdW": 323.0, "RPBE": 848.0}]}, {"quantity": "the lowest temperature at which the precursor by itself goes on depositing if its carbon can also become graphite with no barrier, in K", "methods_and_checks": ["Our own mean-field simulations of thermal ALD on one face of the film, every 25 °C from 50 to 650 °C, with rate constants from plane-wave DFT: rev-vdW-DF2's structures and vibrations, and each functional's single points. Doses are 10 Pa of the precursor for 2 s and 100 Pa of each co-reactant for 10 s. optB88-vdW is close kin to rev-vdW-DF2, and RPBE has no dispersion, which can give a molecule a false barrier to landing. The model has only the film's own surface and buries free carbon only where a quantity says so, so it can miss the decomposition that ends a real window. It assumes that by-products never return, so that an uphill cycle can run, that a dose of Si or B limits itself, and that just one layer of a compound film can react in a cycle, and mixes freely. It also assumes that H and a co-reactant's own species don't crowd the precursor's, though in DFT's layers they do. Many windows rest on that, so a note gives rev-vdW-DF2's value with shared crowding where it differs. Each cycle has its own list of steps, whose choice can change a carbon-bearing precursor's growth hundreds of times, and decide whether there is any. A full layer can jam, since a step's products need their whole size in it, which can give a false lack of growth. Growth can be very sensitive to those sizes: making one residue 7% smaller cut one cycle's a hundredfold, and giving fragments that differ only in H their own sizes, in place of one, moved some onsets by over 200 K, in several functionals alike. Growth counts as the film's where it's near its composition, the precursor doesn't go on depositing with its residues, and no one foreign solid stays favoured, with over one atom a nm² of its foreign elements on the face, through all the doses (in unlimited growth, the precursor's) of the last cycle, or of most of the last ones where they swing. One usually is after some dose, so a real film may be impure. Growth doesn't count as self-limited where a longer dose of the precursor, or of a co-reactant with Al or Zn, was found to raise the deposit steeply, to several layers. All four functionals put every checked deposition from a halide, a carbonyl or RuO4 too far uphill, by about half of its enthalpy's mean size, so a lack of growth, or etching, may be false even where they agree. This model missed our pass mark against published processes (70% of each outcome right, and temperatures within 50 K, better than guessing their median and 75% in order). So did an earlier version, whose cases guided its changes. It ran at its own doses, on flat faces, and is fitted to no case, but wasn't built blind to any. Growth counted, self-limited or not, at any temperature that the paper tried, unless one foreign solid stayed favoured. The figures are rev-vdW-DF2's. Its new cases are too few for a pass. Of 6 processes that grew the metal, it grew it in 3, but all of those are just old cases with one more dose. In 6 that grew an oxide or a nitride, it grew no metal, but nothing else either. For 7 precursors, its temperatures of decomposition were a mean 219 K from the published ones (42% of the absolute temperature; +162 K with its sign), or 120 K (23%; +40 K) if their carbon can become graphite, against 85 K for guessing their median. Many of the published ones are only upper bounds, and one is disputed. On the old cases, which are no test of the changes, it grew the metal in 19 of the 24 that did (RPBE in 4, and rev-vdW-DF2 in 2 if every adsorbate crowds every other), and wrongly in 3 of the 11 that didn't. It was off by 78 K (16%; +58 K) in 18 lowest reported temperatures of growth, against 47 K for guessing, and by 267 K (50%; +255 K) in 8 of decomposition, or 126 K (24%; +37 K) with graphite, against 86 K. Temperatures outside 50 to 650 °C count as those ends, and without graphite 9 of the 15 precursors didn't decompose below 650 °C. Most of the processes that grew the metal burn the ligands of Ru, Rh or Ir, and none confirms the model's growth from a chloride, or of a silicide or an aluminide. The model also missed our pass mark on published processes for Co, Cu, Ni, Pt, W and four nitrides, with no silicide or aluminide among them. They were listed beforehand, but the model was then changed after runs on closely related cycles, and a few weren't calculated. In rev-vdW-DF2 it grew the metal in 13 of 15 that did (7 if every adsorbate crowds every other, and 4 in RPBE), though two of those were only a Cu precursor's own decomposition. The count stayed at 13 until more of nitrogen's steps were added, which made it 14, but that came after these results had been seen, so the gain is no test. It grew the metal in just 2 of 12 more that had been set aside as poorer tests. It grew a conducting nitride in 2 of 10 that did, and only from 450 °C. Of 28 that gave an oxide, another nitride or nothing, it wrongly grew the conductor in 11 (4 with that crowding), and nothing in 14. With O₂ or O₃ as the only co-reactant, all 12 processes of Co, Cu, Ni and W really gave oxides, but it gave the metal in 7. It was off by a mean 122 K (23% of the absolute temperature; +89 K with its sign) in 11 lowest reported temperatures of growth, most of all on the nitrides, against 79 K for guessing their median. In 11 temperatures of decomposition, many only bounds and none on Cu or Ni, it was off by 264 K (51%; +264 K), or 135 K (26%; +84 K) with graphite, against 66 K. Those figures count as 650 °C the 2 that didn't grow below that, and the 7 that didn't decompose (1 with graphite)."], "members": [{"member": "Co(CH2CHCH2)(CO)3", "note": "Any metal from the precursor by itself grows at this compound face's rates, though it would soon cover the face, so such growth may be false. At 250 °C in rev-vdW-DF2 the deposit rises in step with the precursor's dose, though the precursor alone deposits almost nothing. That run has only the shared steps, and may crowd the precursor's own O, N or Si differently, so either result may be false. The precursor's carbon has no sink in the model's main runs, so any that stays shuts the face, and limits the growth by assumption. A lack of deposition by the precursor alone, or a window's upper end, is therefore no sign that it's stable. In the other limit, if its carbon can also become graphite with no barrier, which may be too easy, the precursor alone first goes on depositing at 200 °C in rev-vdW-DF2. Only bare C atoms and chains become graphite, so any other fragments can jam the face, and delay that by over 100 K.", "rev-vdW-DF2": 473.0, "optB88-vdW": 473.0, "RPBE": 523.0}, {"member": "Co(CO)3(NO)", "note": "Any metal from the precursor by itself grows at this compound face's rates, though it would soon cover the face, so such growth may be false. The precursor's carbon has no sink in the model's main runs, so any that stays shuts the face, and limits the growth by assumption. A lack of deposition by the precursor alone, or a window's upper end, is therefore no sign that it's stable. In the other limit, if its carbon can also become graphite with no barrier, which may be too easy, the precursor alone first goes on depositing at 200 °C in rev-vdW-DF2. Only bare C atoms and chains become graphite, so any other fragments can jam the face, and delay that by over 100 K. Near or below the simulated amounts of O*, DFT's layers rebuild the face or react, so their saturation is unsure, and a real face may go on reacting.", "rev-vdW-DF2": 473.0, "r²SCAN+rVV10": 473.0, "RPBE": 598.0}, {"member": "Co(Me-amd)2", "note": "Perhaps lower in rev-vdW-DF2, optB88-vdW and RPBE. With shared crowding, 348 K. Any metal from the precursor by itself grows at this compound face's rates, though it would soon cover the face, so such growth may be false. As the precursor lands, a ligand already lets go of much of its hold on the metal, so its binding includes that, and its first barriers aren't those of the whole molecule. Whether a search finds such a form is partly chance, and can make similar precursors' binding differ by over 2 eV. The precursor's carbon has no sink in the model's main runs, so any that stays shuts the face, and limits the growth by assumption. A lack of deposition by the precursor alone, or a window's upper end, is therefore no sign that it's stable. In the other limit, if its carbon can also become graphite with no barrier, which may be too easy, the precursor alone first goes on depositing at 50 °C in rev-vdW-DF2. Only bare C atoms and chains become graphite, so any other fragments can jam the face, and delay that by over 100 K. Each functional takes free Co(Me-amd)2 at its own lowest spin, with 1 unpaired electron in rev-vdW-DF2, but 3 in r²SCAN+rVV10. On the face they all began from rev-vdW-DF2's spin, so one that favours another may bind it too weakly, by up to several tenths of an eV.", "rev-vdW-DF2": 323.0, "r²SCAN+rVV10": 423.0, "optB88-vdW": 323.0, "RPBE": 323.0}, {"member": "Co(acac)2", "note": "No temperature can be given in rev-vdW-DF2, r²SCAN+rVV10, optB88-vdW and RPBE. With shared crowding, 598 K. Any metal from the precursor by itself grows at this compound face's rates, though it would soon cover the face, so such growth may be false. The precursor's carbon has no sink in the model's main runs, so any that stays shuts the face, and limits the growth by assumption. A lack of deposition by the precursor alone, or a window's upper end, is therefore no sign that it's stable. In the other limit, if its carbon can also become graphite with no barrier, which may be too easy, the precursor alone still stops up to 650 °C in rev-vdW-DF2. Other residues, or fragments that don't reach bare C, can still shut the face, so that is no sign of stability either. Each functional takes free Co(acac)2 at its own lowest spin, with 1 unpaired electron in rev-vdW-DF2, but 3 in r²SCAN+rVV10. On the face they all began from rev-vdW-DF2's spin, so one that favours another may bind it too weakly, by up to several tenths of an eV."}, {"member": "Co(acac)3", "note": "No temperature can be given in RPBE. The precursor's carbon has no sink in the model's main runs, so any that stays shuts the face, and limits the growth by assumption. A lack of deposition by the precursor alone, or a window's upper end, is therefore no sign that it's stable. In the other limit, if its carbon can also become graphite with no barrier, which may be too easy, the precursor alone first goes on depositing at 325 °C in rev-vdW-DF2. Only bare C atoms and chains become graphite, so any other fragments can jam the face, and delay that by over 100 K.", "rev-vdW-DF2": 598.0, "r²SCAN+rVV10": 923.0, "optB88-vdW": 923.0}, {"member": "Co(iPr-amd)2", "note": "No temperature can be given in RPBE. Any metal from the precursor by itself grows at this compound face's rates, though it would soon cover the face, so such growth may be false. As the precursor lands, a ligand already lets go of much of its hold on the metal, so its binding includes that, and its first barriers aren't those of the whole molecule. Whether a search finds such a form is partly chance, and can make similar precursors' binding differ by over 2 eV. The precursor's carbon has no sink in the model's main runs, so any that stays shuts the face, and limits the growth by assumption. A lack of deposition by the precursor alone, or a window's upper end, is therefore no sign that it's stable. In the other limit, if its carbon can also become graphite with no barrier, which may be too easy, the precursor alone first goes on depositing at 100 °C in rev-vdW-DF2. Only bare C atoms and chains become graphite, so any other fragments can jam the face, and delay that by over 100 K. Each functional takes free Co(iPr-amd)2 at its own lowest spin, with 1 unpaired electron in rev-vdW-DF2, but 3 in r²SCAN+rVV10 and 3 in RPBE. On the face they all began from rev-vdW-DF2's spin, so one that favours another may bind it too weakly, by up to several tenths of an eV.", "rev-vdW-DF2": 373.0, "optB88-vdW": 598.0}, {"member": "Co(iPr-dad)2", "note": "No temperature can be given in RPBE. At 525 to 550 °C in optB88-vdW the deposit rises in step with the precursor's dose, though the precursor alone deposits almost nothing. That run has only the shared steps, and may crowd the precursor's own O, N or Si differently, so either result may be false. The precursor's carbon has no sink in the model's main runs, so any that stays shuts the face, and limits the growth by assumption. A lack of deposition by the precursor alone, or a window's upper end, is therefore no sign that it's stable. In the other limit, if its carbon can also become graphite with no barrier, which may be too easy, the precursor alone first goes on depositing at 275 °C in rev-vdW-DF2. Only bare C atoms and chains become graphite, so any other fragments can jam the face, and delay that by over 100 K.", "rev-vdW-DF2": 548.0, "r²SCAN+rVV10": 573.0, "optB88-vdW": 573.0}, {"member": "Co(tmeda)Cl2", "note": "Any metal from the precursor by itself grows at this compound face's rates, though it would soon cover the face, so such growth may be false. As the precursor lands, a ligand already lets go of much of its hold on the metal, so its binding includes that, and its first barriers aren't those of the whole molecule. Whether a search finds such a form is partly chance, and can make similar precursors' binding differ by over 2 eV. The precursor's carbon has no sink in the model's main runs, so any that stays shuts the face, and limits the growth by assumption. A lack of deposition by the precursor alone, or a window's upper end, is therefore no sign that it's stable. In the other limit, if its carbon can also become graphite with no barrier, which may be too easy, the precursor alone first goes on depositing at 525 °C in rev-vdW-DF2. Only bare C atoms and chains become graphite, so any other fragments can jam the face, and delay that by over 100 K.", "rev-vdW-DF2": 798.0, "r²SCAN+rVV10": 773.0, "optB88-vdW": 823.0, "RPBE": 873.0}, {"member": "Co2(CO)8", "note": "Perhaps lower in RPBE. Any metal from the precursor by itself grows at this compound face's rates, though it would soon cover the face, so such growth may be false. The precursor's carbon has no sink in the model's main runs, so any that stays shuts the face, and limits the growth by assumption. A lack of deposition by the precursor alone, or a window's upper end, is therefore no sign that it's stable. In the other limit, if its carbon can also become graphite with no barrier, which may be too easy, the precursor alone first goes on depositing at 125 °C in rev-vdW-DF2. Only bare C atoms and chains become graphite, so any other fragments can jam the face, and delay that by over 100 K.", "rev-vdW-DF2": 398.0, "r²SCAN+rVV10": 398.0, "optB88-vdW": 398.0, "RPBE": 323.0}, {"member": "CoCp(CO)2", "note": "Any metal from the precursor by itself grows at this compound face's rates, though it would soon cover the face, so such growth may be false. The precursor's carbon has no sink in the model's main runs, so any that stays shuts the face, and limits the growth by assumption. A lack of deposition by the precursor alone, or a window's upper end, is therefore no sign that it's stable. In the other limit, if its carbon can also become graphite with no barrier, which may be too easy, the precursor alone first goes on depositing at 425 °C in rev-vdW-DF2. Only bare C atoms and chains become graphite, so any other fragments can jam the face, and delay that by over 100 K.", "rev-vdW-DF2": 698.0, "r²SCAN+rVV10": 723.0, "optB88-vdW": 673.0, "RPBE": 598.0}, {"member": "CoCp2", "note": "With shared crowding, 648 K. Any metal from the precursor by itself grows at this compound face's rates, though it would soon cover the face, so such growth may be false. The precursor's carbon has no sink in the model's main runs, so any that stays shuts the face, and limits the growth by assumption. A lack of deposition by the precursor alone, or a window's upper end, is therefore no sign that it's stable. In the other limit, if its carbon can also become graphite with no barrier, which may be too easy, the precursor alone first goes on depositing at 400 °C in rev-vdW-DF2. Only bare C atoms and chains become graphite, so any other fragments can jam the face, and delay that by over 100 K.", "rev-vdW-DF2": 673.0, "r²SCAN+rVV10": 723.0, "optB88-vdW": 648.0, "RPBE": 923.0}]}, {"quantity": "the width of the film's window of self-limited growth up to 400 °C, in K (25 for each temperature in it)", "methods_and_checks": ["Our own mean-field simulations of thermal ALD on one face of the film, every 25 °C from 50 to 650 °C, with rate constants from plane-wave DFT: rev-vdW-DF2's structures and vibrations, and each functional's single points. Doses are 10 Pa of the precursor for 2 s and 100 Pa of each co-reactant for 10 s. optB88-vdW is close kin to rev-vdW-DF2, and RPBE has no dispersion, which can give a molecule a false barrier to landing. The model has only the film's own surface and buries free carbon only where a quantity says so, so it can miss the decomposition that ends a real window. It assumes that by-products never return, so that an uphill cycle can run, that a dose of Si or B limits itself, and that just one layer of a compound film can react in a cycle, and mixes freely. It also assumes that H and a co-reactant's own species don't crowd the precursor's, though in DFT's layers they do. Many windows rest on that, so a note gives rev-vdW-DF2's value with shared crowding where it differs. Each cycle has its own list of steps, whose choice can change a carbon-bearing precursor's growth hundreds of times, and decide whether there is any. A full layer can jam, since a step's products need their whole size in it, which can give a false lack of growth. Growth can be very sensitive to those sizes: making one residue 7% smaller cut one cycle's a hundredfold, and giving fragments that differ only in H their own sizes, in place of one, moved some onsets by over 200 K, in several functionals alike. Growth counts as the film's where it's near its composition, the precursor doesn't go on depositing with its residues, and no one foreign solid stays favoured, with over one atom a nm² of its foreign elements on the face, through all the doses (in unlimited growth, the precursor's) of the last cycle, or of most of the last ones where they swing. One usually is after some dose, so a real film may be impure. Growth doesn't count as self-limited where a longer dose of the precursor, or of a co-reactant with Al or Zn, was found to raise the deposit steeply, to several layers. All four functionals put every checked deposition from a halide, a carbonyl or RuO4 too far uphill, by about half of its enthalpy's mean size, so a lack of growth, or etching, may be false even where they agree. This model missed our pass mark against published processes (70% of each outcome right, and temperatures within 50 K, better than guessing their median and 75% in order). So did an earlier version, whose cases guided its changes. It ran at its own doses, on flat faces, and is fitted to no case, but wasn't built blind to any. Growth counted, self-limited or not, at any temperature that the paper tried, unless one foreign solid stayed favoured. The figures are rev-vdW-DF2's. Its new cases are too few for a pass. Of 6 processes that grew the metal, it grew it in 3, but all of those are just old cases with one more dose. In 6 that grew an oxide or a nitride, it grew no metal, but nothing else either. For 7 precursors, its temperatures of decomposition were a mean 219 K from the published ones (42% of the absolute temperature; +162 K with its sign), or 120 K (23%; +40 K) if their carbon can become graphite, against 85 K for guessing their median. Many of the published ones are only upper bounds, and one is disputed. On the old cases, which are no test of the changes, it grew the metal in 19 of the 24 that did (RPBE in 4, and rev-vdW-DF2 in 2 if every adsorbate crowds every other), and wrongly in 3 of the 11 that didn't. It was off by 78 K (16%; +58 K) in 18 lowest reported temperatures of growth, against 47 K for guessing, and by 267 K (50%; +255 K) in 8 of decomposition, or 126 K (24%; +37 K) with graphite, against 86 K. Temperatures outside 50 to 650 °C count as those ends, and without graphite 9 of the 15 precursors didn't decompose below 650 °C. Most of the processes that grew the metal burn the ligands of Ru, Rh or Ir, and none confirms the model's growth from a chloride, or of a silicide or an aluminide. The model also missed our pass mark on published processes for Co, Cu, Ni, Pt, W and four nitrides, with no silicide or aluminide among them. They were listed beforehand, but the model was then changed after runs on closely related cycles, and a few weren't calculated. In rev-vdW-DF2 it grew the metal in 13 of 15 that did (7 if every adsorbate crowds every other, and 4 in RPBE), though two of those were only a Cu precursor's own decomposition. The count stayed at 13 until more of nitrogen's steps were added, which made it 14, but that came after these results had been seen, so the gain is no test. It grew the metal in just 2 of 12 more that had been set aside as poorer tests. It grew a conducting nitride in 2 of 10 that did, and only from 450 °C. Of 28 that gave an oxide, another nitride or nothing, it wrongly grew the conductor in 11 (4 with that crowding), and nothing in 14. With O₂ or O₃ as the only co-reactant, all 12 processes of Co, Cu, Ni and W really gave oxides, but it gave the metal in 7. It was off by a mean 122 K (23% of the absolute temperature; +89 K with its sign) in 11 lowest reported temperatures of growth, most of all on the nitrides, against 79 K for guessing their median. In 11 temperatures of decomposition, many only bounds and none on Cu or Ni, it was off by 264 K (51%; +264 K), or 135 K (26%; +84 K) with graphite, against 66 K. Those figures count as 650 °C the 2 that didn't grow below that, and the 7 that didn't decompose (1 with graphite)."], "members": [{"member": "Co(CH2CHCH2)(CO)3", "note": "Any metal from the precursor by itself grows at this compound face's rates, though it would soon cover the face, so such growth may be false. At 250 °C in rev-vdW-DF2 the deposit rises in step with the precursor's dose, though the precursor alone deposits almost nothing. That run has only the shared steps, and may crowd the precursor's own O, N or Si differently, so either result may be false. The precursor's carbon has no sink in the model's main runs, so any that stays shuts the face, and limits the growth by assumption. A lack of deposition by the precursor alone, or a window's upper end, is therefore no sign that it's stable. In the other limit, if its carbon can also become graphite with no barrier, which may be too easy, the precursor alone first goes on depositing at 200 °C in rev-vdW-DF2. Only bare C atoms and chains become graphite, so any other fragments can jam the face, and delay that by over 100 K. Growth counts as self-limited at 375 to 575 °C in RPBE, though it's unlimited at a lower temperature. Only thresholds tell the two apart, so it may still rise in step with the dose. At 175 °C in r²SCAN+rVV10 the cycles don't settle, but swing, and their mean is given. Such swings need the model's uniform layer, and may not be real.", "rev-vdW-DF2": 0.0, "r²SCAN+rVV10": 0.0, "optB88-vdW": 0.0, "RPBE": 0.0}, {"member": "Co(CO)3(NO)", "note": "Any metal from the precursor by itself grows at this compound face's rates, though it would soon cover the face, so such growth may be false. The precursor's carbon has no sink in the model's main runs, so any that stays shuts the face, and limits the growth by assumption. A lack of deposition by the precursor alone, or a window's upper end, is therefore no sign that it's stable. In the other limit, if its carbon can also become graphite with no barrier, which may be too easy, the precursor alone first goes on depositing at 200 °C in rev-vdW-DF2. Only bare C atoms and chains become graphite, so any other fragments can jam the face, and delay that by over 100 K. Growth counts as self-limited at 225 to 325 and 400 to 600 °C in RPBE, though it's unlimited at a lower temperature. Only thresholds tell the two apart, so it may still rise in step with the dose. Growth counts as self-limited at 275 to 300 °C in r²SCAN+rVV10, but may not be saturated, since at up to 100 K less the deposit rises steeply with a longer dose. At 200 °C in rev-vdW-DF2; 200 and 250 °C in r²SCAN+rVV10 the cycles don't settle, but swing, and their mean is given. Such swings need the model's uniform layer, and may not be real. Near or below the simulated amounts of O*, DFT's layers rebuild the face or react, so their saturation is unsure, and a real face may go on reacting.", "rev-vdW-DF2": 0.0, "r²SCAN+rVV10": 0.0, "optB88-vdW": 0.0, "RPBE": 0.0}, {"member": "Co(Me-amd)2", "note": "Any metal from the precursor by itself grows at this compound face's rates, though it would soon cover the face, so such growth may be false. As the precursor lands, a ligand already lets go of much of its hold on the metal, so its binding includes that, and its first barriers aren't those of the whole molecule. Whether a search finds such a form is partly chance, and can make similar precursors' binding differ by over 2 eV. The precursor's carbon has no sink in the model's main runs, so any that stays shuts the face, and limits the growth by assumption. A lack of deposition by the precursor alone, or a window's upper end, is therefore no sign that it's stable. In the other limit, if its carbon can also become graphite with no barrier, which may be too easy, the precursor alone first goes on depositing at 50 °C in rev-vdW-DF2. Only bare C atoms and chains become graphite, so any other fragments can jam the face, and delay that by over 100 K. Each functional takes free Co(Me-amd)2 at its own lowest spin, with 1 unpaired electron in rev-vdW-DF2, but 3 in r²SCAN+rVV10. On the face they all began from rev-vdW-DF2's spin, so one that favours another may bind it too weakly, by up to several tenths of an eV. At 150 °C in rev-vdW-DF2; 175 °C in r²SCAN+rVV10; 175 to 200 °C in optB88-vdW the cycles don't settle, but swing, and their mean is given. Such swings need the model's uniform layer, and may not be real. In rev-vdW-DF2 at 125 and 175 to 200 °C a dose converts or removes nearly all of the main solid in the one layer within reach, so with a deeper reach it might go on.", "rev-vdW-DF2": 0.0, "r²SCAN+rVV10": 0.0, "optB88-vdW": 0.0, "RPBE": 0.0}, {"member": "Co(acac)2", "note": "Any metal from the precursor by itself grows at this compound face's rates, though it would soon cover the face, so such growth may be false. The precursor's carbon has no sink in the model's main runs, so any that stays shuts the face, and limits the growth by assumption. A lack of deposition by the precursor alone, or a window's upper end, is therefore no sign that it's stable. In the other limit, if its carbon can also become graphite with no barrier, which may be too easy, the precursor alone still stops up to 650 °C in rev-vdW-DF2. Other residues, or fragments that don't reach bare C, can still shut the face, so that is no sign of stability either. Each functional takes free Co(acac)2 at its own lowest spin, with 1 unpaired electron in rev-vdW-DF2, but 3 in r²SCAN+rVV10. On the face they all began from rev-vdW-DF2's spin, so one that favours another may bind it too weakly, by up to several tenths of an eV.", "rev-vdW-DF2": 0.0, "r²SCAN+rVV10": 0.0, "optB88-vdW": 0.0, "RPBE": 0.0}, {"member": "Co(acac)3", "note": "The precursor's carbon has no sink in the model's main runs, so any that stays shuts the face, and limits the growth by assumption. A lack of deposition by the precursor alone, or a window's upper end, is therefore no sign that it's stable. In the other limit, if its carbon can also become graphite with no barrier, which may be too easy, the precursor alone first goes on depositing at 325 °C in rev-vdW-DF2. Only bare C atoms and chains become graphite, so any other fragments can jam the face, and delay that by over 100 K.", "rev-vdW-DF2": 0.0, "r²SCAN+rVV10": 0.0, "optB88-vdW": 0.0, "RPBE": 0.0}, {"member": "Co(iPr-amd)2", "note": "Any metal from the precursor by itself grows at this compound face's rates, though it would soon cover the face, so such growth may be false. As the precursor lands, a ligand already lets go of much of its hold on the metal, so its binding includes that, and its first barriers aren't those of the whole molecule. Whether a search finds such a form is partly chance, and can make similar precursors' binding differ by over 2 eV. The precursor's carbon has no sink in the model's main runs, so any that stays shuts the face, and limits the growth by assumption. A lack of deposition by the precursor alone, or a window's upper end, is therefore no sign that it's stable. In the other limit, if its carbon can also become graphite with no barrier, which may be too easy, the precursor alone first goes on depositing at 100 °C in rev-vdW-DF2. Only bare C atoms and chains become graphite, so any other fragments can jam the face, and delay that by over 100 K. Each functional takes free Co(iPr-amd)2 at its own lowest spin, with 1 unpaired electron in rev-vdW-DF2, but 3 in r²SCAN+rVV10 and 3 in RPBE. On the face they all began from rev-vdW-DF2's spin, so one that favours another may bind it too weakly, by up to several tenths of an eV.", "rev-vdW-DF2": 0.0, "r²SCAN+rVV10": 0.0, "optB88-vdW": 0.0, "RPBE": 0.0}, {"member": "Co(iPr-dad)2", "note": "At 525 to 550 °C in optB88-vdW the deposit rises in step with the precursor's dose, though the precursor alone deposits almost nothing. That run has only the shared steps, and may crowd the precursor's own O, N or Si differently, so either result may be false. The precursor's carbon has no sink in the model's main runs, so any that stays shuts the face, and limits the growth by assumption. A lack of deposition by the precursor alone, or a window's upper end, is therefore no sign that it's stable. In the other limit, if its carbon can also become graphite with no barrier, which may be too easy, the precursor alone first goes on depositing at 275 °C in rev-vdW-DF2. Only bare C atoms and chains become graphite, so any other fragments can jam the face, and delay that by over 100 K. Growth counts as self-limited at 575 to 600 °C in optB88-vdW, but may not be saturated, since at up to 100 K less the deposit rises steeply with a longer dose.", "rev-vdW-DF2": 0.0, "r²SCAN+rVV10": 0.0, "optB88-vdW": 0.0, "RPBE": 0.0}, {"member": "Co(tmeda)Cl2", "note": "Any metal from the precursor by itself grows at this compound face's rates, though it would soon cover the face, so such growth may be false. As the precursor lands, a ligand already lets go of much of its hold on the metal, so its binding includes that, and its first barriers aren't those of the whole molecule. Whether a search finds such a form is partly chance, and can make similar precursors' binding differ by over 2 eV. The precursor's carbon has no sink in the model's main runs, so any that stays shuts the face, and limits the growth by assumption. A lack of deposition by the precursor alone, or a window's upper end, is therefore no sign that it's stable. In the other limit, if its carbon can also become graphite with no barrier, which may be too easy, the precursor alone first goes on depositing at 525 °C in rev-vdW-DF2. Only bare C atoms and chains become graphite, so any other fragments can jam the face, and delay that by over 100 K. At 150 to 175 °C in rev-vdW-DF2; 150 °C in optB88-vdW the cycles don't settle, but swing, and their mean is given. Such swings need the model's uniform layer, and may not be real. In rev-vdW-DF2 at 250 to 400 °C a dose converts or removes nearly all of the main solid in the one layer within reach, so with a deeper reach it might go on.", "rev-vdW-DF2": 0.0, "r²SCAN+rVV10": 0.0, "optB88-vdW": 0.0, "RPBE": 0.0}, {"member": "Co2(CO)8", "note": "Any metal from the precursor by itself grows at this compound face's rates, though it would soon cover the face, so such growth may be false. The precursor's carbon has no sink in the model's main runs, so any that stays shuts the face, and limits the growth by assumption. A lack of deposition by the precursor alone, or a window's upper end, is therefore no sign that it's stable. In the other limit, if its carbon can also become graphite with no barrier, which may be too easy, the precursor alone first goes on depositing at 125 °C in rev-vdW-DF2. Only bare C atoms and chains become graphite, so any other fragments can jam the face, and delay that by over 100 K. At 275 °C in r²SCAN+rVV10; 225 to 250 °C in RPBE the cycles don't settle, but swing, and their mean is given. Such swings need the model's uniform layer, and may not be real.", "rev-vdW-DF2": 0.0, "r²SCAN+rVV10": 0.0, "optB88-vdW": 0.0, "RPBE": 0.0}, {"member": "CoCl2", "note": "For this halide the functionals may err downhill. rev-vdW-DF2's enthalpy of 1/2 [CoCl2]2(g) → Co(s) + Cl2(g) at 25 °C is 0.99 eV, 40% under ωB97M-V's 1.66 (which uses the metal's measured sublimation), and optB88-vdW's is near it. So their growth, above all by the precursor alone, may be false or begin too cold. Any metal from the precursor by itself grows at this compound face's rates, though it would soon cover the face, so such growth may be false. In rev-vdW-DF2 CoCl2's dose is over 10,000 times its vapour pressure at 50 to 225 °C, so it would probably just condense there. The model doesn't let it, so any growth there may be false. At 175 to 225 °C in rev-vdW-DF2; 200 °C in r²SCAN+rVV10 the cycles don't settle, but swing, and their mean is given. Such swings need the model's uniform layer, and may not be real. In rev-vdW-DF2 at 225 to 400 °C a dose converts or removes nearly all of the main solid in the one layer within reach, so with a deeper reach it might go on.", "rev-vdW-DF2": 0.0, "r²SCAN+rVV10": 0.0, "optB88-vdW": 0.0, "RPBE": 0.0}, {"member": "CoCp(CO)2", "note": "Any metal from the precursor by itself grows at this compound face's rates, though it would soon cover the face, so such growth may be false. The precursor's carbon has no sink in the model's main runs, so any that stays shuts the face, and limits the growth by assumption. A lack of deposition by the precursor alone, or a window's upper end, is therefore no sign that it's stable. In the other limit, if its carbon can also become graphite with no barrier, which may be too easy, the precursor alone first goes on depositing at 425 °C in rev-vdW-DF2. Only bare C atoms and chains become graphite, so any other fragments can jam the face, and delay that by over 100 K.", "rev-vdW-DF2": 0.0, "r²SCAN+rVV10": 0.0, "optB88-vdW": 0.0, "RPBE": 0.0}, {"member": "CoCp2", "note": "Any metal from the precursor by itself grows at this compound face's rates, though it would soon cover the face, so such growth may be false. The precursor's carbon has no sink in the model's main runs, so any that stays shuts the face, and limits the growth by assumption. A lack of deposition by the precursor alone, or a window's upper end, is therefore no sign that it's stable. In the other limit, if its carbon can also become graphite with no barrier, which may be too easy, the precursor alone first goes on depositing at 400 °C in rev-vdW-DF2. Only bare C atoms and chains become graphite, so any other fragments can jam the face, and delay that by over 100 K.", "rev-vdW-DF2": 0.0, "r²SCAN+rVV10": 0.0, "optB88-vdW": 0.0, "RPBE": 0.0}, {"member": "CoH(PF3)4", "note": "Any metal from the precursor by itself grows at this compound face's rates, though it would soon cover the face, so such growth may be false.", "rev-vdW-DF2": 0.0, "r²SCAN+rVV10": 0.0, "optB88-vdW": 0.0, "RPBE": 0.0}], "agreement": {"margin": 25.0, "all methods but RPBE": {"on_each_member's_sign": {"agree": 0, "disagree": 0, "too_close_to_tell": 13}, "on_each_pair's_order": {"agree": 0, "disagree": 0, "too_close_to_tell": 78}}, "all methods": {"on_each_member's_sign": {"agree": 0, "disagree": 0, "too_close_to_tell": 13}, "on_each_pair's_order": {"agree": 0, "disagree": 0, "too_close_to_tell": 78}}, "r²SCAN+rVV10 against rev-vdW-DF2": {"on_each_member's_sign": {"agree": 0, "disagree": 0, "too_close_to_tell": 13}, "on_each_pair's_order": {"agree": 0, "disagree": 0, "too_close_to_tell": 78}, "mean_difference": 0.0, "mean_absolute_difference_as_percent_of_the_mean_size": null, "mean_absolute_difference_in_changes_between_members_as_percent_of_their_mean_size": null}, "optB88-vdW against rev-vdW-DF2": {"on_each_member's_sign": {"agree": 0, "disagree": 0, "too_close_to_tell": 13}, "on_each_pair's_order": {"agree": 0, "disagree": 0, "too_close_to_tell": 78}, "mean_difference": 0.0, "mean_absolute_difference_as_percent_of_the_mean_size": null, "mean_absolute_difference_in_changes_between_members_as_percent_of_their_mean_size": null}, "RPBE against rev-vdW-DF2": {"on_each_member's_sign": {"agree": 0, "disagree": 0, "too_close_to_tell": 13}, "on_each_pair's_order": {"agree": 0, "disagree": 0, "too_close_to_tell": 78}, "mean_difference": 0.0, "mean_absolute_difference_as_percent_of_the_mean_size": null, "mean_absolute_difference_in_changes_between_members_as_percent_of_their_mean_size": null}}}]}